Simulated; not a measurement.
{"formula": "MgCo2In5", "space_group": "P4_2/m", "property": "magnetic ordering temperature, exchange couplings and magnons", "method": {"name": "r²SCAN linear response, with a classical Monte Carlo", "program": "The DFT code and UppASD 6.0.2"}, "notes": ["The spins are turned slightly, with all the electrons free to relax, and the energy is mapped on E = −Σ J e·e over pairs of unit vectors, so a positive J favours parallel spins.", "The Curie–Weiss temperature is much rougher than an ordering temperature, and can have the wrong sign where couplings compete.", "A coupling's neighbours are the number of such pairs that an atom of its first site has, on average.", "The remaining notes are on the crystal's structure and ground state.", "r²SCAN can give a metal moments that are too large, or that the real one lacks, and can choose the wrong order."], "caution": "Some of these results are doubtful; see the notes after them.", "structure": {"cell": {"a": 6.846, "c": 6.865}, "sites": [["Mg", "2a", 0, 0, 0], ["Co", "4j", 0.1527, 0.3558, 0], ["In", "2b", 0.5, 0.5, 0], ["In", "8k", 0.1481, 0.665, 0.2423]], "relaxed_in": "r²SCAN", "starting_structure": "a guess, made by putting other elements into another crystal's structure, and relaxing or resizing it with learned potentials"}, "values": {"curie_temperature_K": 109, "mean_field_temperature_K": 128, "curie_weiss_temperature_K": 128, "model_keeps_the_order": true, "magnon_bandwidth_meV": 182, "spin_wave_stiffness_meV_Å2": 851, "exchange_stiffness_pJ_per_m": 2.1, "mean_spins_with_what_they_induce_μB": {"Co": 0.5}, "chief_couplings": [{"pair": "Co–Co", "distance_Å": 2.88, "neighbours": 1, "J_meV": 3.71}, {"pair": "Co–Co", "distance_Å": 5.0, "neighbours": 4, "J_meV": 2.22}, {"pair": "Co–Co", "distance_Å": 5.08, "neighbours": 4, "J_meV": 2.64}, {"pair": "Co–Co", "distance_Å": 5.3, "neighbours": 1, "J_meV": -0.84}, {"pair": "Co–Co", "distance_Å": 6.81, "neighbours": 1, "J_meV": 3.33}, {"pair": "Co–Co", "distance_Å": 7.27, "neighbours": 4, "J_meV": 0.4}, {"pair": "Co–Co", "distance_Å": 8.58, "neighbours": 2, "J_meV": 0.47}]}, "ground_state": {"method": "r²SCAN", "program": "dft", "energy_above_hull_meV_per_atom": 0, "magnetic_order": "ferromagnetic"}, "notes_on_the_results": {"notes": ["In this calculation it is a metal.", "All of one atom's couplings add up to: Co +33.1 meV. The model fades them out between 12 and 24 Å, and each sum is of the faded ones, though the chief couplings are given whole.", "In the model this order is stable against every small turn, so no spiral, canting or other order lies lower.", "Moments this small change their size as they turn, which the model leaves out, so the temperatures may be wrong by a factor of two or more.", "The magnons are from linear spin-wave theory without anisotropy. Their stiffness is the geometric mean of three principal values that run from 710 to 1200 meV Å². The higher magnons would be broadened by the electrons' spin flips. The model holds these small moments at a fixed size, so its magnons may be far off.", "The response is on a k-mesh of 250 points, with a smearing of 0.1 eV.", "A metal's distant couplings converge slowly. In our test on 142 metals of up to 16 atoms, by the force theorem, a k-mesh 1.5 times as fine, with the couplings faded out by 36 Å, changed the mean-field temperature by a median 1%. It changed those stiffnesses and magnon speeds that we would give as values by a median 3%, and one in ten by over 14%, and it reversed the order's stability against small turns in 9 of the metals."]}, "run_times": {"this_property": ["r²SCAN single point (16 atoms, 48 k-points, spin-polarised, light settings): 20 s on 4 vCPUs (AMD EPYC).", "r²SCAN single point with exchange couplings (16 atoms, 250 k-points, spin-polarised): 3.3 min on 16 vCPUs (Intel Xeon).", "UppASD, classical Heisenberg Monte Carlo temperature scan with the model's ground state and spin waves (4 spins and 1,394 couplings per cell, supercells of some thousands of spins): 8.3 min on 2 vCPUs (AMD EPYC).", "Together these used 71 vCPU-minutes."]}}